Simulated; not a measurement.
{"series": "Paramagnetic defects on a site of N in orthorhombic Si₂N₂O, at the charge -2", "what_changes": "what is there (a small v is a vacancy)", "about": "These values are gathered from the members' own records, and the series may have further members that aren't given here. A pair of members is compared in the methods that have both. The methods disagree on it if two put it in opposite orders, each by more than any stated margin, and it's otherwise too close to tell if one is within that margin. Signs are counted likewise. A percentage is null where the mean size is within the margin. Agreement between methods doesn't show that they're right.", "quantities": [{"quantity": "the principal hyperfine coupling of ¹⁴N, for the shell and along the axis where it's largest in HSE06, in MHz", "methods_and_checks": ["These are calculated by DFT in VASP, in HSE06, a dielectric-dependent PBE0, r²SCAN and PBEsol, all at HSE06's static structure, with no spin–orbit coupling. Even in the hybrids, a small isotropic part can be off by tens of per cent or more for that reason, as each record's tests on radicals show. Each cell has one k-point. For the same spin density a coupling goes as 1/S. Against measured couplings, HSE06's median error in size was 7% for nuclei other than transition-metal guests' own, which passed our check, and 39% for those, which missed it: d³ and d⁵ ions were too small, and the d⁷ and d⁸ ions of Co, Ni and Cu too large."], "members": [{"member": "O_N, S = 1/2", "note": "never the lowest charge", "HSE06": 40.4, "DD-PBE0": 40.6, "r²SCAN": 41.2, "PBEsol": 39.7}, {"member": "v_N, S = 1/2", "HSE06": 43.1, "DD-PBE0": 43.2, "r²SCAN": 44.4, "PBEsol": 41.2}], "agreement": {"margin": 1.0, "all methods": {"on_each_member's_sign": {"agree": 2, "disagree": 0}, "on_each_pair's_order": {"agree": 1, "disagree": 0}}, "DD-PBE0 against HSE06": {"on_each_member's_sign": {"agree": 2, "disagree": 0}, "on_each_pair's_order": {"agree": 1, "disagree": 0}, "mean_difference": 0.15, "mean_absolute_difference_as_percent_of_the_mean_size": 0.4, "mean_absolute_difference_in_changes_between_members_as_percent_of_their_mean_size": 3.7}, "r²SCAN against HSE06": {"on_each_member's_sign": {"agree": 2, "disagree": 0}, "on_each_pair's_order": {"agree": 1, "disagree": 0}, "mean_difference": 1.05, "mean_absolute_difference_as_percent_of_the_mean_size": 2.5, "mean_absolute_difference_in_changes_between_members_as_percent_of_their_mean_size": 18.5}, "PBEsol against HSE06": {"on_each_member's_sign": {"agree": 2, "disagree": 0}, "on_each_pair's_order": {"agree": 1, "disagree": 0}, "mean_difference": -1.3, "mean_absolute_difference_as_percent_of_the_mean_size": 3.1, "mean_absolute_difference_in_changes_between_members_as_percent_of_their_mean_size": 44.4}}}, {"quantity": "the principal hyperfine coupling of ¹⁷O, for the shell and along the axis where it's largest in HSE06, in MHz", "methods_and_checks": ["These are calculated by DFT in VASP, in HSE06, a dielectric-dependent PBE0, r²SCAN and PBEsol, all at HSE06's static structure, with no spin–orbit coupling. Even in the hybrids, a small isotropic part can be off by tens of per cent or more for that reason, as each record's tests on radicals show. Each cell has one k-point. For the same spin density a coupling goes as 1/S. Against measured couplings, HSE06's median error in size was 7% for nuclei other than transition-metal guests' own, which passed our check, and 39% for those, which missed it: d³ and d⁵ ions were too small, and the d⁷ and d⁸ ions of Co, Ni and Cu too large."], "members": [{"member": "O_N, S = 1/2", "note": "never the lowest charge", "HSE06": -54.7, "DD-PBE0": -54.4, "r²SCAN": -55.3, "PBEsol": -55.5}, {"member": "v_N, S = 1/2", "HSE06": -15.0, "DD-PBE0": -15.2, "r²SCAN": -15.7, "PBEsol": -14.0}], "agreement": {"margin": 1.0, "all methods": {"on_each_member's_sign": {"agree": 2, "disagree": 0}, "on_each_pair's_order": {"agree": 1, "disagree": 0}}, "DD-PBE0 against HSE06": {"on_each_member's_sign": {"agree": 2, "disagree": 0}, "on_each_pair's_order": {"agree": 1, "disagree": 0}, "mean_difference": 0.05, "mean_absolute_difference_as_percent_of_the_mean_size": 0.7, "mean_absolute_difference_in_changes_between_members_as_percent_of_their_mean_size": 1.3}, "r²SCAN against HSE06": {"on_each_member's_sign": {"agree": 2, "disagree": 0}, "on_each_pair's_order": {"agree": 1, "disagree": 0}, "mean_difference": -0.65, "mean_absolute_difference_as_percent_of_the_mean_size": 1.9, "mean_absolute_difference_in_changes_between_members_as_percent_of_their_mean_size": 0.3}, "PBEsol against HSE06": {"on_each_member's_sign": {"agree": 2, "disagree": 0}, "on_each_pair's_order": {"agree": 1, "disagree": 0}, "mean_difference": 0.1, "mean_absolute_difference_as_percent_of_the_mean_size": 2.6, "mean_absolute_difference_in_changes_between_members_as_percent_of_their_mean_size": 4.5}}}, {"quantity": "the principal hyperfine coupling of ²⁹Si, for the shell and along the axis where it's largest in HSE06, in MHz", "methods_and_checks": ["These are calculated by DFT in VASP, in HSE06, a dielectric-dependent PBE0, r²SCAN and PBEsol, all at HSE06's static structure, with no spin–orbit coupling. Even in the hybrids, a small isotropic part can be off by tens of per cent or more for that reason, as each record's tests on radicals show. Each cell has one k-point. For the same spin density a coupling goes as 1/S. Against measured couplings, HSE06's median error in size was 7% for nuclei other than transition-metal guests' own, which passed our check, and 39% for those, which missed it: d³ and d⁵ ions were too small, and the d⁷ and d⁸ ions of Co, Ni and Cu too large."], "members": [{"member": "O_N, S = 1/2", "note": "never the lowest charge", "HSE06": -596.0, "DD-PBE0": -600.0, "r²SCAN": -603.0, "PBEsol": -577.0}, {"member": "v_N, S = 1/2", "HSE06": -479.0, "DD-PBE0": -483.0, "r²SCAN": -465.0, "PBEsol": -437.0}], "agreement": {"margin": 1.0, "all methods": {"on_each_member's_sign": {"agree": 2, "disagree": 0}, "on_each_pair's_order": {"agree": 1, "disagree": 0}}, "DD-PBE0 against HSE06": {"on_each_member's_sign": {"agree": 2, "disagree": 0}, "on_each_pair's_order": {"agree": 1, "disagree": 0}, "mean_difference": -4.0, "mean_absolute_difference_as_percent_of_the_mean_size": 0.7, "mean_absolute_difference_in_changes_between_members_as_percent_of_their_mean_size": 0.0}, "r²SCAN against HSE06": {"on_each_member's_sign": {"agree": 2, "disagree": 0}, "on_each_pair's_order": {"agree": 1, "disagree": 0}, "mean_difference": 3.5, "mean_absolute_difference_as_percent_of_the_mean_size": 2.0, "mean_absolute_difference_in_changes_between_members_as_percent_of_their_mean_size": 17.9}, "PBEsol against HSE06": {"on_each_member's_sign": {"agree": 2, "disagree": 0}, "on_each_pair's_order": {"agree": 1, "disagree": 0}, "mean_difference": 30.5, "mean_absolute_difference_as_percent_of_the_mean_size": 5.7, "mean_absolute_difference_in_changes_between_members_as_percent_of_their_mean_size": 19.7}}}]}